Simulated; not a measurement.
{"subject": "Diffusion of S in place of Si, with one Si vacancy, along the (112)[1-10] symmetric tilt boundary of WSi2 (C11b)", "series": ["Vacancies, alone or with a guest, diffusing along the (112)[1-10] symmetric tilt boundary of WSi2 (C11b), in which the moving element changes", "Diffusion of S in place of Si, with one Si vacancy, along grain boundaries of WSi2 (C11b), in which the boundary changes"], "method": "Plane-wave PAW r²SCAN, at a cutoff of 330 eV, with no spin–orbit coupling, zero-point energy, tunnelling or entropy. The periodic cell has 168 sites and one defect, 9.1 Å from its images. Its size is fixed, as are the atoms at its second boundary, 14.1 Å away. The perfect crystal's cell has 81 sites, and meshes that are about as dense. A learned potential proposed the defect's forms and the hops between them, some of several atoms at once, within about 4.5 Å of the boundary. An optimiser of ours then relaxed on r²SCAN's forces the forms that might be lowest, and the forms and saddles of the lowest routes, aiming at 0.03 eV/Å, on 5 k-points and with a Gaussian smearing of 0.25 eV. Those runs had no spin. It passed by those of the host's hops that the potential, corrected by the case's DFT results, put about 0.3 eV or more under their route's top. Hops in which atoms pass from site to site in a ring round the cell, or that take an antisite about half its width from the rest of the defect, were left out. Each relaxed hop was traced from end to end, in steps that move no atom by more than about 1 Å, so a short one may have no points but its ends and its top. No frequencies were calculated. Each energy is a single point on 24 k-points, with a search for lower electronic states, extrapolated from a smearing of 0.15 eV. There the program solves a few k-points and interpolates to the rest, and the search's trials take a coarser mesh. The other methods are such single points on r²SCAN's deciding structures, on 24 k-points, scaled to their own volume of WSi2: PBEsol (330 eV, lengths × 0.9988) and RPBE (330 eV, lengths × 1.011). Lengths, charges and moments are r²SCAN's. A route is a chain of hops that carries S on without end, at least partly along the named direction, and its migration barrier is its highest point over that defect's lowest form. A guest and its vacancy or extra atom travel together, within about half the cell's width, so routes on which they part are left out. Of the host's atoms only Si was sent from site to site, so forms and routes with antisites weren't sought, though any that turned up count. They could raise or lower the barrier. Each migration barrier counts from the lowest state in its own cell, so where the boundary binds the mover it can have a higher one than the crystal and still carry more.", "known_errors": "In random cases without a gap, a second search, twice as hard and on another potential, changed the easiest direction's value by 0.03 eV on average (2% of the mean value), and by over 0.1 eV in 4 of 32, and the other direction's by 0.02 eV on average (1% of the mean value), and by over 0.1 eV in 3 of 32. In tests, mostly of metals' grain boundaries, a new search in a cell of about twice the area changed the easiest direction's value by 0.15 eV on average (8% of the mean value), and by over 0.1 eV in 7 of 12, and the other direction's by 0.13 eV on average (6% of the mean value), and by over 0.1 eV in 3 of 11. One ordered boundary or interface at 0 K isn't a real one, which is more disordered and has many routes. In MoSi2 and WSi2 a defect's energy can converge slowly with the cell's size. So a weak binding's sign may differ at a lower coverage. For Si sites at this twin the two cells' errors mostly cancel, so the perfect crystal's usual cell is kept. ", "lab_check": "Too few measurements could be compared to pass or fail our migration barriers in conducting compounds. The mean error of r²SCAN was 1.56 eV for 3 loosely measured activation energies of guests in films of TiN (205% of their size, with all of ours too high). Such measurements disagree widely, and a film may have open gaps between its grains.", "clean_boundary": {"method": "r²SCAN", "crystal": "C11b", "disorientation_deg": 60.27, "energy_J_m2": 1.663, "excess_volume_A": 0.39, "work_of_separation_J_m2": 3.43, "roomiest_hole_radius_A": 2.3, "roomiest_hole_radius_in_the_bulk_A": 1.74, "repeat_in_coincidence_cells": 1, "found_by": "A search of 8,055 trials on interatomic potentials, ranked by the learned PET-MAD, varied the grains' slide, the boundary's number of atoms and its repeat, at the crystal's composition. r²SCAN relaxed the lowest candidates, and this is the lowest of those that ended soundly, or the simplest that ties with it. Another form lies within 3% of its energy."}, "in_the_perfect_crystal": [{"defect": "S in place of Si, with one Si vacancy", "searched": {"PET-MAD": {"starts": 42, "forms": 12, "paths": 23}, "r²SCAN": {"forms": 3, "paths": 2, "further_tops_looked_at": 1}}, "forms": [{"form": "A", "S": {"neighbours_A": {"W": [2.46, 2.46, 2.47, 2.47]}, "next_atom_beyond_those_A": 2.88, "Voronoi_volume_A3": 15.8, "from_the_nearest_Si_site_A": 0.39, "Bader_charge_e": -0.94}, "emptiest_Si_site_before_it_was_emptied": {"neighbours_A": {"Si": [2.58, 2.63, 2.63, 2.63, 2.63, 3.21, 3.21, 3.21, 3.21], "W": [2.61, 2.61, 2.61, 2.61, 2.61]}, "next_atom_beyond_those_A": 4.12, "Voronoi_volume_A3": 13.4}, "nearest_atom_to_that_site_now_A": 2.19, "S_to_that_A": 2.19, "over_the_lowest_form_eV": {"r²SCAN": 0.0}}, {"form": "B", "S": {"neighbours_A": {"W": [2.42, 2.58, 2.58, 2.58, 2.86], "Si": [2.65, 2.65, 2.7, 2.86, 3.03, 3.03]}, "next_atom_beyond_those_A": 3.38, "Voronoi_volume_A3": 15.2, "from_the_nearest_Si_site_A": 0.24, "Bader_charge_e": -0.89}, "emptiest_Si_site_before_it_was_emptied": {"neighbours_A": {"Si": [2.58, 2.63, 2.63, 2.63, 2.63, 3.21, 3.21, 3.21, 3.21], "W": [2.61, 2.61, 2.61, 2.61, 2.61]}, "next_atom_beyond_those_A": 4.12, "Voronoi_volume_A3": 13.4}, "nearest_atom_to_that_site_now_A": 2.41, "S_to_that_A": 2.41, "over_the_lowest_form_eV": {"r²SCAN": 0.41}}, {"form": "C", "S": {"neighbours_A": {"W": [2.52, 2.52, 2.56, 2.56, 2.66], "Si": [2.61, 2.68, 2.68, 2.76, 2.76]}, "next_atom_beyond_those_A": 3.23, "Voronoi_volume_A3": 13.8, "from_the_nearest_Si_site_A": 0.09, "Bader_charge_e": -0.95}, "emptiest_Si_site_before_it_was_emptied": {"neighbours_A": {"Si": [2.58, 2.63, 2.63, 2.63, 2.63, 3.21, 3.21, 3.21, 3.21], "W": [2.61, 2.61, 2.61, 2.61, 2.61]}, "next_atom_beyond_those_A": 4.12, "Voronoi_volume_A3": 13.4}, "nearest_atom_to_that_site_now_A": 2.43, "S_to_that_A": 3.16, "over_the_lowest_form_eV": {"r²SCAN": 0.57}}], "main_hops": [{"hop": 1, "between_forms": ["B", "B"], "atoms_that_move_A": [["S", 2.19]], "S_at_the_top": {"neighbours_A": {"Si": [2.35, 2.36], "W": [2.37, 2.37]}, "next_atom_beyond_those_A": 2.74, "Voronoi_volume_A3": 16.3, "Bader_charge_e": -1.08}, "top_over_its_two_ends_eV": {"r²SCAN": [0.72, 0.72]}, "top_over_the_lowest_form_eV": {"r²SCAN": 1.13}}, {"hop": 2, "between_forms": ["B", "C"], "atoms_that_move_A": [["Si", 2.45]], "Si_at_the_top": {"neighbours_A": {"Si": [2.35, 2.37], "W": [2.38, 2.4]}, "next_atom_beyond_those_A": 2.83, "Voronoi_volume_A3": 16.4, "Bader_charge_e": 0.05}, "top_over_its_two_ends_eV": {"r²SCAN": [0.87, 0.71]}, "top_over_the_lowest_form_eV": {"r²SCAN": 1.28}}], "lowest_route_in_any_direction": {"hops_in_a_repeat": 10, "repeat_A": 4.54, "highest_hop": 2, "migration_barrier_eV": {"r²SCAN": 1.28, "PBEsol": 1.22, "RPBE": 1.17}}}], "at_the_boundary": [{"defect": "S in place of Si, with one Si vacancy", "searched": {"PET-MAD": {"starts": 96, "forms": 89, "paths": 183}, "r²SCAN": {"forms": 19, "paths": 15, "further_tops_looked_at": 14}}, "forms": [{"form": "A", "S": {"height_A": 0.0, "neighbours_A": {"Si": [2.27], "W": [2.39, 2.4, 2.42, 2.44]}, "next_atom_beyond_those_A": 3.47, "Voronoi_volume_A3": 15.6, "from_the_nearest_Si_site_A": 1.61, "Bader_charge_e": -1.21}, "emptiest_Si_site_before_it_was_emptied": {"height_A": 1.12, "neighbours_A": {"Si": [2.24, 2.44, 2.61, 2.61, 3.0, 3.0], "W": [2.46, 2.56, 2.73, 2.73]}, "next_atom_beyond_those_A": 3.58, "Voronoi_volume_A3": 14.0}, "nearest_atom_to_that_site_now_A": 1.58, "S_to_that_A": 1.62, "host_atoms_well_off_their_sites": 1, "over_the_lowest_form_eV": {"r²SCAN": 0.0}}, {"form": "B", "S": {"height_A": 0.0, "neighbours_A": {"W": [2.38, 2.38, 2.47, 2.47]}, "next_atom_beyond_those_A": 3.36, "Voronoi_volume_A3": 18.6, "from_the_nearest_Si_site_A": 1.49}, "emptiest_Si_site_before_it_was_emptied": {"height_A": 1.12, "neighbours_A": {"Si": [2.24, 2.44, 2.61, 2.61, 3.0, 3.0], "W": [2.46, 2.56, 2.73, 2.73]}, "next_atom_beyond_those_A": 3.58, "Voronoi_volume_A3": 14.0}, "nearest_atom_to_that_site_now_A": 1.49, "S_to_that_A": 1.49, "over_the_lowest_form_eV": {"r²SCAN": 0.54}}, {"form": "C", "S": {"height_A": 0.99, "neighbours_A": {"Si": [2.17, 2.56, 2.76, 2.76], "W": [2.4, 2.55, 2.55, 2.62]}, "next_atom_beyond_those_A": 3.06, "Voronoi_volume_A3": 14.0, "from_the_nearest_Si_site_A": 0.15}, "emptiest_Si_site_before_it_was_emptied": {"height_A": 1.12, "neighbours_A": {"Si": [2.24, 2.44, 2.61, 2.61, 3.0, 3.0], "W": [2.46, 2.56, 2.73, 2.73]}, "next_atom_beyond_those_A": 3.58, "Voronoi_volume_A3": 14.0}, "nearest_atom_to_that_site_now_A": 1.55, "S_to_that_A": 5.01, "over_the_lowest_form_eV": {"r²SCAN": 0.96}}, {"form": "D", "S": {"height_A": 1.29, "neighbours_A": {"W": [2.53, 2.54, 2.65, 2.72, 2.79], "Si": [2.7, 2.7, 2.77, 2.83]}, "next_atom_beyond_those_A": 3.19, "Voronoi_volume_A3": 15.9, "from_the_nearest_Si_site_A": 0.12}, "emptiest_Si_site_before_it_was_emptied": {"height_A": 1.12, "neighbours_A": {"Si": [2.24, 2.44, 2.61, 2.61, 3.0, 3.0], "W": [2.46, 2.56, 2.73, 2.73]}, "next_atom_beyond_those_A": 3.58, "Voronoi_volume_A3": 14.0}, "nearest_atom_to_that_site_now_A": 1.7, "S_to_that_A": 2.51, "over_the_lowest_form_eV": {"r²SCAN": 1.13}}, {"form": "E", "S": {"height_A": 2.81, "neighbours_A": {"W": [2.48, 2.48, 2.5, 2.65, 2.83], "Si": [2.65, 2.71, 2.75, 2.77, 2.9, 3.07, 3.11, 3.16, 3.19]}, "next_atom_beyond_those_A": 4.03, "Voronoi_volume_A3": 13.9, "from_the_nearest_Si_site_A": 0.12}, "emptiest_Si_site_before_it_was_emptied": {"height_A": 1.12, "neighbours_A": {"Si": [2.24, 2.44, 2.61, 2.61, 3.0, 3.0], "W": [2.46, 2.56, 2.73, 2.73]}, "next_atom_beyond_those_A": 3.58, "Voronoi_volume_A3": 14.0}, "nearest_atom_to_that_site_now_A": 1.68, "S_to_that_A": 4.39, "over_the_lowest_form_eV": {"r²SCAN": 1.4}}, {"form": "F", "S": {"height_A": 1.09, "neighbours_A": {"Si": [2.16, 2.42, 2.51], "W": [2.41, 2.48, 2.58]}, "next_atom_beyond_those_A": 2.98, "Voronoi_volume_A3": 14.6, "from_the_nearest_Si_site_A": 0.37, "Bader_charge_e": -1.34}, "emptiest_Si_site_before_it_was_emptied": {"height_A": 2.76, "neighbours_A": {"W": [2.6, 2.6, 2.61, 2.63, 2.76], "Si": [2.6, 2.65, 2.65, 2.66, 2.74, 3.0, 3.0, 3.23, 3.23]}, "next_atom_beyond_those_A": 4.11, "Voronoi_volume_A3": 13.7}, "nearest_atom_to_that_site_now_A": 2.47, "S_to_that_A": 2.73, "over_the_lowest_form_eV": {"r²SCAN": 2.1}}, {"form": "G", "S": {"height_A": 1.0, "neighbours_A": {"W": [2.37, 2.61, 2.66, 2.66, 3.18], "Si": [2.76, 2.81, 2.81, 3.07, 3.17, 3.17]}, "next_atom_beyond_those_A": 3.61, "Voronoi_volume_A3": 17.0, "from_the_nearest_Si_site_A": 0.35, "Bader_charge_e": -0.88}, "emptiest_Si_site_before_it_was_emptied": {"height_A": 1.34, "neighbours_A": {"W": [2.59, 2.64, 2.64, 2.66, 2.76], "Si": [2.6, 2.61, 2.61, 2.68, 2.74]}, "next_atom_beyond_those_A": 3.4, "Voronoi_volume_A3": 14.6}, "nearest_atom_to_that_site_now_A": 2.25, "S_to_that_A": 2.34, "over_the_lowest_form_eV": {"r²SCAN": 2.32}}, {"form": "H", "S": {"height_A": 2.89, "neighbours_A": {"W": [2.47, 2.48, 2.48, 2.59, 2.97], "Si": [2.6, 2.69, 2.83, 2.83, 2.92, 3.16, 3.16, 3.16, 3.16]}, "next_atom_beyond_those_A": 4.06, "Voronoi_volume_A3": 14.2, "from_the_nearest_Si_site_A": 0.17, "Bader_charge_e": -0.9}, "emptiest_Si_site_before_it_was_emptied": {"height_A": 2.76, "neighbours_A": {"W": [2.6, 2.6, 2.61, 2.63, 2.76], "Si": [2.6, 2.65, 2.65, 2.66, 2.74, 3.0, 3.0, 3.23, 3.23]}, "next_atom_beyond_those_A": 4.11, "Voronoi_volume_A3": 13.7}, "nearest_atom_to_that_site_now_A": 2.42, "S_to_that_A": 4.54, "over_the_lowest_form_eV": {"r²SCAN": 2.57}}, {"form": "I", "S": {"height_A": 2.06, "neighbours_A": {"Si": [2.2, 2.24], "W": [2.52, 2.58, 2.59, 2.64]}, "next_atom_beyond_those_A": 3.1, "Voronoi_volume_A3": 15.9, "from_the_nearest_Si_site_A": 1.57}, "emptiest_Si_site_before_it_was_emptied": {"height_A": 2.76, "neighbours_A": {"W": [2.6, 2.6, 2.61, 2.63, 2.76], "Si": [2.6, 2.65, 2.65, 2.66, 2.74, 3.0, 3.0, 3.23, 3.23]}, "next_atom_beyond_those_A": 4.11, "Voronoi_volume_A3": 13.7}, "nearest_atom_to_that_site_now_A": 1.59, "S_to_that_A": 1.59, "over_the_lowest_form_eV": {"r²SCAN": 2.59}}], "main_hops": [{"hop": 1, "between_forms": ["B", "C"], "atoms_that_move_A": [["Si", 2.49], ["Si", 2.46], ["S", 1.35]], "S_at_the_top": {"height_A": 0.82, "neighbours_A": {"Si": [2.37, 2.7, 2.75, 2.84], "W": [2.44, 2.46, 2.57, 2.78]}, "next_atom_beyond_those_A": 3.11, "Voronoi_volume_A3": 15.3}, "top_over_its_two_ends_eV": {"r²SCAN": [1.42, 0.99]}, "top_over_the_lowest_form_eV": {"r²SCAN": 1.95}}, {"hop": 2, "between_forms": ["D", "G"], "atoms_that_move_A": [["Si", 2.2], ["Si", 1.61]], "Si_at_the_top": {"height_A": 1.19, "neighbours_A": {"Si": [2.27, 2.38, 2.71, 2.85], "W": [2.5, 2.53, 2.6]}, "next_atom_beyond_those_A": 3.11, "Voronoi_volume_A3": 15.8, "Bader_charge_e": -0.14}, "top": "Its higher end, as no barrier was found between the two.", "top_over_its_two_ends_eV": {"r²SCAN": [1.19, 0.0]}, "top_over_the_lowest_form_eV": {"r²SCAN": 2.32}}, {"hop": 3, "between_forms": ["F", "I"], "atoms_that_move_A": [["S", 1.32]], "S_at_the_top": {"height_A": 1.66, "neighbours_A": {"Si": [2.23, 2.26, 2.67], "W": [2.43, 2.48, 2.56]}, "next_atom_beyond_those_A": 3.05, "Voronoi_volume_A3": 15.6}, "top_over_its_two_ends_eV": {"r²SCAN": [0.63, 0.14]}, "top_over_the_lowest_form_eV": {"r²SCAN": 2.74}}, {"hop": 4, "between_forms": ["E", "H"], "atoms_that_move_A": [["Si", 2.37], ["Si", 2.37]], "Si_at_the_top": {"height_A": 2.04, "neighbours_A": {"W": [2.46, 2.46, 2.46, 2.49]}, "next_atom_beyond_those_A": 3.19, "Voronoi_volume_A3": 18.0, "Bader_charge_e": -0.16}, "top_over_its_two_ends_eV": {"r²SCAN": [1.81, 0.64]}, "top_over_the_lowest_form_eV": {"r²SCAN": 3.21}}], "lowest_route_along_[1-10]": {"hops_in_a_repeat": 10, "repeat_A": {"[1-10]": 4.54, "[11-1]": 0.0}, "highest_hop": 2, "migration_barrier_eV": {"r²SCAN": 2.32, "PBEsol": 2.46, "RPBE": 2.15}}, "lowest_route_along_[11-1]": {"hops_in_a_repeat": 14, "repeat_A": {"[1-10]": 0.0, "[11-1]": 4.51}, "highest_hop": 4, "migration_barrier_eV": {"r²SCAN": 3.21, "PBEsol": 3.31, "RPBE": 3.0}}}], "result": {"in the perfect crystal": {"migration_barrier_eV": {"r²SCAN": 1.28, "PBEsol": 1.22, "RPBE": 1.17}}, "along [1-10]": {"migration_barrier_eV": {"r²SCAN": 2.32, "PBEsol": 2.46, "RPBE": 2.15}}, "along [11-1]": {"migration_barrier_eV": {"r²SCAN": 3.21, "PBEsol": 3.31, "RPBE": 3.0}}, "segregation_energy_eV_negative_if_bound": {"r²SCAN": -2.22, "PBEsol": -2.39, "RPBE": -2.12}, "easiest_top_over_the_lowest_state_in_the_perfect_crystal_eV": {"r²SCAN": 0.1, "PBEsol": 0.07, "RPBE": 0.04}, "easiest_direction_less_the_perfect_crystal_eV": {"r²SCAN": 1.04, "PBEsol": 1.24, "RPBE": 0.99}, "agreement": "The methods agree on the sign. In r²SCAN, PBEsol and RPBE the migration barrier is higher along the boundary. They span 0.25 eV, or 20% of the largest.", "with_the_segregation_energy_counted": {"about": "That difference plus the segregation energy is the change in the activation energy of the flux that this defect carries, while it's dilute and in equilibrium with the perfect crystal. A strongly bound one soon fills its sites, and then gains less. Another defect may carry more.", "easiest_direction_less_the_perfect_crystal_eV": {"r²SCAN": -1.18, "PBEsol": -1.15, "RPBE": -1.13}, "agreement": "The methods agree on the sign. In r²SCAN, PBEsol and RPBE that flux has a lower activation energy along the boundary. They span 0.05 eV, or 4% of the largest."}, "log10_rates": {"about": "The common logarithm of (kT/h) exp(−E/kT), per second, with that migration barrier as E. The prefactor is assumed, and entropies and correlation are left out, so it may be off by a few powers of ten. It's for a defect that is already there.", "at_100_C": {"easiest direction": {"r²SCAN": -18.4, "PBEsol": -20.3, "RPBE": -16.1, "spread": 4.2}, "perfect crystal": {"r²SCAN": -4.4, "PBEsol": -3.6, "RPBE": -2.9, "spread": 1.5}}, "at_400_C": {"easiest direction": {"r²SCAN": -4.2, "PBEsol": -5.3, "RPBE": -2.9, "spread": 2.4}, "perfect crystal": {"r²SCAN": 3.6, "PBEsol": 4.0, "RPBE": 4.4, "spread": 0.8}}}}, "structures": {"of": "S in place of Si, with one Si vacancy, at the boundary, relaxed in r²SCAN", "cell_A": [[9.0838, 0.0, 0.0], [4.5419, 9.0292, 0.0], [0.0, 0.0, 28.2656]], "boundary_at_z_A": 14.13, "symbols": "W W W W Si Si Si Si Si Si Si Si Si Si Si Si Si Si Si Si W W W W W W W W W W W W W W W W W W W W W W W W W W W W W W W W W W W W W W W W W W W W W W W W W W W W Si Si Si Si Si Si Si Si Si Si Si Si Si Si Si Si Si Si Si Si Si Si Si Si Si Si Si Si Si Si Si Si Si Si Si Si Si Si Si Si Si Si Si Si Si Si Si Si Si Si Si Si Si Si Si Si Si Si Si Si Si Si Si Si Si Si Si Si Si Si Si Si Si Si Si Si Si Si Si Si Si Si Si Si Si Si Si Si Si Si Si Si Si Si S", "lowest_form_A": [[1.14, 0.5, 0.0], [5.68, 0.5, 0.0], [5.68, 5.01, 0.0], [10.22, 5.01, 0.0], [3.41, 3.99, 1.12], [1.14, 2.72, 1.34], [1.14, 2.72, 26.92], [3.41, 3.99, 27.15], [7.95, 3.99, 1.12], [5.68, 2.72, 1.34], [5.68, 2.72, 26.92], [7.95, 3.99, 27.15], [7.95, 8.51, 1.12], [5.68, 7.23, 1.34], [5.68, 7.23, 26.92], [7.95, 8.51, 27.15], [12.49, 8.51, 1.12], [10.22, 7.23, 1.34], [10.22, 7.23, 26.92], [12.49, 8.51, 27.15], [3.4, 1.68, 2.23], [1.14, 2.81, 4.13], [3.41, 3.95, 6.14], [1.13, 0.57, 8.11], [3.42, 1.72, 10.08], [1.14, 2.88, 11.96], [3.26, 3.92, 14.14], [1.14, 2.81, 16.26], [3.41, 1.7, 18.19], [1.13, 0.56, 20.16], [3.41, 3.94, 22.13], [1.14, 2.8, 24.14], [3.4, 1.68, 26.04], [7.95, 1.68, 2.23], [5.68, 2.81, 4.12], [7.95, 3.95, 6.14], [5.68, 0.57, 8.06], [7.93, 1.72, 10.08], [5.68, 2.8, 11.99], [8.11, 3.91, 14.14], [5.68, 2.8, 16.28], [7.94, 1.7, 18.18], [5.68, 0.56, 20.2], [7.95, 3.94, 22.13], [5.68, 2.81, 24.14], [7.95, 1.68, 26.04], [7.95, 6.19, 2.23], [5.68, 7.33, 4.12], [7.94, 8.47, 6.14], [5.68, 5.09, 8.1], [7.96, 6.23, 10.07], [5.67, 7.34, 12.01], [8.03, 8.48, 14.16], [5.67, 7.36, 16.24], [7.95, 6.21, 18.19], [5.68, 5.08, 20.17], [7.94, 8.46, 22.13], [5.68, 7.32, 24.14], [7.95, 6.19, 26.04], [12.49, 6.19, 2.23], [10.22, 7.33, 4.12], [12.49, 8.47, 6.14], [10.22, 5.09, 8.05], [12.48, 6.23, 10.07], [10.22, 7.34, 11.94], [12.41, 8.47, 14.16], [10.22, 7.32, 16.34], [12.48, 6.21, 18.19], [10.22, 5.07, 20.2], [12.49, 8.46, 22.13], [10.22, 7.32, 24.14], [12.49, 6.19, 26.04], [1.14, 0.55, 2.79], [3.41, 3.95, 3.58], [3.4, 1.69, 4.79], [1.14, 0.55, 5.47], [1.14, 2.83, 6.76], [3.4, 1.69, 7.46], [3.41, 3.98, 8.77], [1.13, 2.82, 9.42], [1.14, 0.6, 10.8], [3.43, 3.97, 11.42], [3.23, 1.68, 12.82], [1.14, 0.45, 14.52], [3.31, 1.7, 15.46], [3.43, 3.96, 16.84], [1.14, 0.57, 17.5], [1.13, 2.8, 18.83], [3.41, 3.96, 19.5], [3.4, 1.68, 20.81], [1.13, 2.82, 21.5], [1.14, 0.54, 22.8], [3.4, 1.68, 23.48], [3.41, 3.94, 24.69], [1.14, 0.54, 25.48], [5.68, 0.55, 2.79], [7.95, 3.95, 3.58], [7.95, 1.69, 4.79], [5.68, 0.55, 5.46], [5.68, 2.83, 6.76], [7.95, 1.69, 7.46], [7.94, 3.98, 8.77], [5.68, 2.85, 9.41], [5.68, 0.58, 10.63], [7.92, 3.97, 11.42], [8.13, 1.68, 12.82], [5.68, 0.52, 13.01], [5.68, 0.49, 15.25], [8.05, 1.69, 15.46], [7.93, 3.96, 16.84], [5.68, 0.57, 17.64], [5.68, 2.84, 18.86], [7.94, 3.96, 19.5], [7.95, 1.68, 20.81], [5.68, 2.82, 21.51], [5.68, 0.54, 22.81], [7.95, 1.68, 23.48], [7.95, 3.94, 24.69], [5.68, 0.54, 25.48], [5.68, 5.06, 2.79], [7.95, 8.46, 3.58], [7.95, 6.21, 4.79], [5.68, 5.07, 5.47], [5.68, 7.35, 6.77], [7.95, 6.21, 7.46], [7.94, 8.49, 8.78], [5.68, 7.33, 9.44], [5.68, 5.14, 10.83], [7.91, 8.5, 11.47], [7.95, 6.26, 12.78], [5.57, 6.14, 14.12], [7.96, 6.25, 15.48], [7.93, 8.48, 16.83], [5.68, 5.12, 17.44], [5.68, 7.32, 18.82], [7.94, 8.47, 19.5], [7.94, 6.2, 20.81], [5.68, 7.34, 21.5], [5.68, 5.06, 22.79], [7.95, 6.2, 23.48], [7.95, 8.45, 24.69], [5.68, 5.06, 25.48], [10.22, 5.06, 2.79], [12.49, 8.46, 3.58], [12.49, 6.21, 4.79], [10.22, 5.07, 5.46], [10.22, 7.35, 6.76], [12.49, 6.21, 7.46], [12.5, 8.49, 8.78], [10.22, 7.35, 9.41], [10.22, 5.06, 10.6], [12.52, 8.5, 11.46], [12.46, 6.26, 12.76], [10.21, 5.06, 13.01], [10.21, 5.03, 15.26], [12.46, 6.25, 15.5], [12.5, 8.48, 16.83], [10.22, 5.05, 17.66], [10.22, 7.33, 18.86], [12.5, 8.47, 19.5], [12.49, 6.2, 20.81], [10.22, 7.34, 21.51], [10.22, 5.06, 22.81], [12.49, 6.2, 23.48], [12.49, 8.45, 24.69], [10.22, 5.06, 25.48], [5.69, 3.87, 14.13]], "top_of_the_easiest_route_A": [[1.14, 0.5, 0.0], [5.68, 0.5, 0.0], [5.68, 5.01, 0.0], [10.22, 5.01, 0.0], [3.41, 3.99, 1.12], [1.14, 2.72, 1.34], [1.14, 2.72, 26.92], [3.41, 3.99, 27.15], [7.95, 3.99, 1.12], [5.68, 2.72, 1.34], [5.68, 2.72, 26.92], [7.95, 3.99, 27.15], [7.95, 8.51, 1.12], [5.68, 7.23, 1.34], [5.68, 7.23, 26.92], [7.95, 8.51, 27.15], [12.49, 8.51, 1.12], [10.22, 7.23, 1.34], [10.22, 7.23, 26.92], [12.49, 8.51, 27.15], [3.41, 1.67, 2.21], [1.14, 2.8, 4.1], [3.4, 3.93, 6.1], [1.12, 0.55, 8.03], [3.4, 1.68, 9.96], [1.2, 2.77, 11.94], [3.4, 4.04, 14.09], [1.06, 2.87, 16.37], [3.4, 1.71, 18.31], [1.13, 0.57, 20.24], [3.41, 3.96, 22.16], [1.14, 2.81, 24.17], [3.41, 1.68, 26.06], [7.95, 1.67, 2.21], [5.68, 2.8, 4.1], [7.95, 3.93, 6.11], [5.69, 0.55, 8.03], [7.95, 1.7, 10.06], [5.61, 2.77, 11.94], [7.95, 3.99, 14.13], [5.74, 2.87, 16.37], [7.95, 1.7, 18.26], [5.68, 0.57, 20.24], [7.95, 3.96, 22.16], [5.68, 2.81, 24.17], [7.95, 1.68, 26.06], [7.95, 6.19, 2.21], [5.68, 7.31, 4.1], [7.95, 8.45, 6.1], [5.68, 5.06, 8.03], [7.95, 6.19, 10.03], [5.68, 7.3, 11.92], [7.95, 8.47, 14.05], [5.67, 7.37, 16.33], [7.95, 6.24, 18.23], [5.68, 5.1, 20.24], [7.95, 8.47, 22.16], [5.68, 7.33, 24.17], [7.95, 6.2, 26.06], [12.49, 6.19, 2.21], [10.22, 7.31, 4.1], [12.49, 8.45, 6.1], [10.21, 5.06, 8.03], [12.49, 6.2, 10.02], [10.22, 7.3, 11.92], [12.49, 8.49, 14.12], [10.22, 7.37, 16.33], [12.49, 6.22, 18.22], [10.21, 5.1, 20.24], [12.49, 8.47, 22.16], [10.22, 7.33, 24.17], [12.49, 6.2, 26.06], [1.14, 0.54, 2.76], [3.41, 3.94, 3.56], [3.41, 1.67, 4.76], [1.13, 0.53, 5.43], [1.14, 2.81, 6.72], [3.4, 1.67, 7.42], [3.4, 3.94, 8.69], [1.14, 2.8, 9.38], [1.17, 0.55, 10.62], [3.4, 3.94, 11.29], [1.01, 0.42, 13.1], [1.48, 0.64, 15.32], [3.4, 3.84, 16.8], [1.13, 0.6, 17.67], [1.14, 2.84, 18.9], [3.4, 3.98, 19.52], [3.4, 1.71, 20.84], [1.14, 2.84, 21.54], [1.14, 0.56, 22.84], [3.41, 1.69, 23.5], [3.41, 3.95, 24.71], [1.14, 0.54, 25.5], [5.68, 0.54, 2.76], [7.95, 3.94, 3.56], [7.95, 1.68, 4.76], [5.68, 0.53, 5.43], [5.68, 2.81, 6.72], [7.95, 1.67, 7.43], [7.95, 3.94, 8.72], [5.67, 2.8, 9.38], [5.64, 0.55, 10.62], [7.95, 3.94, 11.41], [7.95, 1.77, 12.84], [5.8, 0.42, 13.1], [5.33, 0.64, 15.32], [7.95, 1.75, 15.5], [7.95, 3.98, 16.91], [5.68, 0.6, 17.67], [5.67, 2.84, 18.9], [7.95, 3.98, 19.55], [7.95, 1.7, 20.85], [5.68, 2.83, 21.54], [5.68, 0.56, 22.84], [7.95, 1.69, 23.5], [7.95, 3.95, 24.71], [5.68, 0.54, 25.5], [5.68, 5.05, 2.76], [7.95, 8.45, 3.56], [7.95, 6.19, 4.76], [5.68, 5.05, 5.43], [5.68, 7.32, 6.72], [7.95, 6.18, 7.42], [7.95, 8.45, 8.7], [5.67, 7.32, 9.37], [5.68, 5.06, 10.58], [7.95, 8.43, 11.32], [7.95, 6.28, 12.82], [5.67, 5.0, 13.02], [5.66, 5.04, 15.27], [7.95, 6.32, 15.48], [7.95, 8.55, 16.85], [5.66, 5.1, 17.68], [5.68, 7.36, 18.87], [7.95, 8.49, 19.55], [7.95, 6.22, 20.85], [5.68, 7.35, 21.54], [5.68, 5.07, 22.84], [7.95, 6.21, 23.5], [7.95, 8.46, 24.71], [5.68, 5.06, 25.5], [10.22, 5.05, 2.76], [12.49, 8.45, 3.56], [12.49, 6.19, 4.76], [10.22, 5.05, 5.43], [10.22, 7.32, 6.72], [12.49, 6.19, 7.41], [12.49, 8.47, 8.72], [10.22, 7.32, 9.37], [10.21, 5.06, 10.58], [12.49, 8.45, 11.37], [12.49, 6.28, 12.81], [10.22, 5.0, 13.02], [10.23, 5.04, 15.27], [12.49, 6.31, 15.49], [12.49, 8.51, 16.84], [10.23, 5.1, 17.68], [10.22, 7.36, 18.87], [12.49, 8.48, 19.54], [12.49, 6.21, 20.84], [10.22, 7.35, 21.54], [10.22, 5.07, 22.84], [12.49, 6.21, 23.5], [12.49, 8.46, 24.71], [10.22, 5.06, 25.5], [3.4, 1.88, 13.13]]}, "run_times": ["search for forms and paths on the learned potential PET-MAD (167 atoms): 1,340 s on 16 vCPUs (Intel Xeon).", "r²SCAN relaxations of forms, paths and saddles in the DFT code, 51 runs (80 to 167 atoms): 147 to 3,913 s each on 8 vCPUs (AMD EPYC, Intel Xeon).", "search for forms and paths on the learned potential PET-MAD, 12 runs (80 to 167 atoms): 2 to 2,047 s each on 8 vCPUs (AMD EPYC, Intel Xeon).", "r²SCAN single point, with a search for lower electronic states, in the DFT code, 12 runs (167 atoms): 31 to 41 s each on one H100.", "PBEsol stresses of the perfect crystal, for its lattice, in the DFT code (3 atoms): 22 s on 16 vCPUs (AMD EPYC).", "PBEsol single point, with a search for lower electronic states, in the DFT code, 3 runs (167 atoms): 21 to 24 s each on one H100.", "RPBE stresses of the perfect crystal, for its lattice, in the DFT code (3 atoms): 25 s on 16 vCPUs (AMD EPYC).", "RPBE single point, with a search for lower electronic states, in the DFT code, 3 runs (167 atoms): 22 to 27 s each on one H100.", "r²SCAN single point, with a search for lower electronic states, in the DFT code (168 atoms): 41 s on one H200.", "PBEsol single point, with a search for lower electronic states, in the DFT code (168 atoms): 23 s on one H200.", "RPBE single point, with a search for lower electronic states, in the DFT code (168 atoms): 29 s on one H200.", "r²SCAN single point, with a search for lower electronic states, in the DFT code, 6 runs (80 to 81 atoms): 194 to 678 s each on 8 vCPUs (AMD EPYC, Intel Xeon).", "PBEsol single point, with a search for lower electronic states, in the DFT code, 3 runs (80 to 81 atoms): 87 to 192 s each on 8 vCPUs (AMD EPYC, Intel Xeon).", "RPBE single point, with a search for lower electronic states, in the DFT code, 3 runs (80 to 81 atoms): 119 to 318 s each on 8 vCPUs (AMD EPYC, Intel Xeon)."]}